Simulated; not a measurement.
{"series": "Local modes of C_i in monoclinic HfO₂, by charge", "what_changes": "the charge", "about": "These values are gathered from the members' own records, and the series may have further members that aren't given here. A pair of members is compared in the methods that have both. The methods disagree on it if two put it in opposite orders, each by more than any stated margin, and it's otherwise too close to tell if one is within that margin. Signs are counted likewise. A percentage is null where the mean size is within the margin. Agreement between methods doesn't show that they're right.", "quantities": [{"quantity": "the harmonic wavenumber of the highest local vibrational mode of the defect's light atoms and their neighbours, in cm⁻¹", "methods_and_checks": ["Plane-wave PAW DFT in VASP, by finite displacements, in cells of 64 to 224 sites. Each method relaxes the defect itself, on one fixed lattice. A mode counts as local only outside the host's phonon bands, so a defect with none may still vibrate faster than one whose mode lies in a gap between them. Another method's value is for the mode that is highest in r²SCAN, though it may not be that method's own highest. It's r²SCAN's value times their ratio, which may be from a smaller cell or fewer k-points. A small v is a vacancy. For modes of heavier atoms, r²SCAN passed a check against 45 measured lines in semiconductors, with none in an oxide. It found no mode for one. Its harmonic values of the rest were 2.0% off on average and 9% at worst, and its changes between defects in one host were 8% off, with the right sign in 269 of the 270 that were over 3%. HSE06 was about 2% off, and PBEsol and RPBE 3 to 4% too low."], "members": [{"member": "+1", "note": "In r²SCAN it lies 23% above the host's phonon bands. The light atom with the largest share is C (70%), which is nearest to O at 1.42 Å and O at 1.43 Å.", "r²SCAN": 1013.0, "HSE06": 1059.0, "PBEsol": 1009.0, "RPBE": 995.0}, {"member": "+2", "note": "In r²SCAN it lies 55% above the host's phonon bands. The light atom with the largest share is C (64%), which is nearest to O at 1.31 Å and O at 1.33 Å.", "r²SCAN": 1274.0, "HSE06": 1332.0, "PBEsol": 1251.0, "RPBE": 1246.0}, {"member": "+4", "note": "In r²SCAN it lies 34% above the host's phonon bands. The light atom with the largest share is C (80%), which is nearest to O at 1.39 Å and O at 1.39 Å. Its form may be metastable in r²SCAN.", "r²SCAN": 1100.0, "HSE06": 1158.0, "PBEsol": 1080.0, "RPBE": 1064.0}], "agreement": {"margin": 10.0, "all methods": {"on_each_member's_sign": {"agree": 3, "disagree": 0}, "on_each_pair's_order": {"agree": 3, "disagree": 0}}, "HSE06 against r²SCAN": {"on_each_member's_sign": {"agree": 3, "disagree": 0}, "on_each_pair's_order": {"agree": 3, "disagree": 0}, "mean_difference": 54.0, "mean_absolute_difference_as_percent_of_the_mean_size": 4.8, "mean_absolute_difference_in_changes_between_members_as_percent_of_their_mean_size": 4.6}, "PBEsol against r²SCAN": {"on_each_member's_sign": {"agree": 3, "disagree": 0}, "on_each_pair's_order": {"agree": 3, "disagree": 0}, "mean_difference": -15.7, "mean_absolute_difference_as_percent_of_the_mean_size": 1.4, "mean_absolute_difference_in_changes_between_members_as_percent_of_their_mean_size": 7.3}, "RPBE against r²SCAN": {"on_each_member's_sign": {"agree": 3, "disagree": 0}, "on_each_pair's_order": {"agree": 3, "disagree": 0}, "mean_difference": -27.3, "mean_absolute_difference_as_percent_of_the_mean_size": 2.4, "mean_absolute_difference_in_changes_between_members_as_percent_of_their_mean_size": 6.9}}}]}